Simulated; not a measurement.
{"formula": "ScMn2Sn2", "space_group": "I4/mmm", "property": "plasma frequency and Fermi velocity", "method": {"name": "r²SCAN", "program": "The DFT code and BoltzTraP2 26.3.1", "known_error": "In our tests on 28 metals, its plasma frequencies missed the measured ones by 13% in the median and were mostly too high, most of all in the magnets Fe and FeSn, at 1.7 and 2.6 times the measured."}, "notes": ["BoltzTraP2 interpolated the bands from 3344 irreducible k-points. The sums over the Fermi surface are at 300 K, without spin–orbit coupling. The plasma frequency is Drude's, unscreened. All electrons are taken to have one mean free path λ, which isn't calculated. Correlations that make electrons heavier are left out.", "These are the figures of the magnetic order that is given, and can change much with that order.", "The remaining notes are on the crystal's structure and ground state.", "r²SCAN can give a metal moments that are too large, or that the real one lacks, and can choose the wrong order.", "r²SCAN's large moments on Mn made several metals' volumes over 5% too large in our tests."], "values": {"plasma_frequency_eV": 3.58, "rms_fermi_velocity_1e5_m_per_s": 5.02, "resistivity_times_mean_free_path_1e-16_ohm_m2": 22.1, "lowest_plasma_frequency_eV": 3.34, "highest_plasma_frequency_eV": 4.01, "resistivity_times_mean_free_path_along_best_axis_1e-16_ohm_m2": 17.0, "resistivity_times_mean_free_path_along_worst_axis_1e-16_ohm_m2": 26.0, "spin_polarisation_of_current_percent": 27}, "structure": {"cell": {"a": 4.157, "c": 12.336}, "sites": [["Sc", "2a", 0, 0, 0], ["Mn", "4d", 0, 0.5, 0.25], ["Sn", "4e", 0, 0, 0.3897]], "relaxed_in": "r²SCAN", "starting_structure": "a guess, made by putting other elements into a known structure and scaling its cell"}, "ground_state": {"method": "r²SCAN", "program": "dft", "energy_above_hull_meV_per_atom": 163, "magnetic_order": "ferromagnetic"}, "notes_on_the_results": {"notes": ["The plasma frequency is 3.34 eV in the ab plane and 4.01 along c, with a root mean square of 3.58.", "The resistivity times λ is 26.0 × 10⁻¹⁶ Ω m² in the ab plane and 17.0 along c, with a harmonic mean of 22.1.", "The mean plasma frequency is 2.85 eV for the majority spin and 2.16 eV for the minority spin, which add in squares. In these sums the two spins have 0.14 and 0.27 states per eV and atom, with root-mean-square velocities of 6.85 and 3.74 × 10⁵ m/s. With one relaxation time, the current's spin polarisation is 27%, in favour of the majority spin."]}, "run_times": {"this_property": ["r²SCAN single point with band energies, 12 runs (5 atoms, 1,152 k-points, spin-polarised): from 9 s (bands at 320 k-points) to 17 s (bands at 1,114 k-points) on 16 vCPUs (AMD EPYC), summing to 2.9 min.", "BoltzTraP2, band interpolation and Boltzmann transport, 4 runs (5 atoms, 6 bands): from 11 s (87 irreducible k-points) to 20 s (1,183 irreducible k-points) on 4 vCPUs (AMD EPYC), summing to 54 s.", "BoltzTraP2, band interpolation and Boltzmann transport (5 atoms, 6 bands, 3,344 irreducible k-points): 55 s on 32 vCPUs (Intel Xeon).", "Together these used 79 vCPU-minutes."]}}